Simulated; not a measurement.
{"film": "amorphous In–Zn oxide (In:Zn = 5:1)", "defect": "an added N₂ molecule", "series": "N₂ molecules in amorphous In–Zn oxide (In:Zn = 5:1), from site to site", "method": "Plane-wave PAW DFT in our DFT code, at the one k-point (¼, ¼, ¼) and at the film's own fixed lattice. r²SCAN found the structures, with the middle of a smooth cutoff at 330 eV in the searches and then at 540 eV. HSE06, DD-PBE0 and HISS are single points at those structures, at 510 eV. DD-PBE0 has 1/ε∞ = 0.244 of exact exchange, by the film's calculated ε∞, and HISS is a double range-separated hybrid. An even number of electrons was relaxed without spin, and then tested for a lower magnetic state in r²SCAN, but not in the hybrids. \"HSE06, relaxed\" is no single point, but has each structure converged again in HSE06. At each charge DFT relaxed starting structures about the site. Where a first round of those gave a form of the wanted sort, with an even number of electrons, a learned potential proposed more. The lowest form of that sort was taken, which needn't be the lowest in the cell. Where hops were searched, it then settled, step by step, into any lower minimum that it reaches with its charge kept, either over less than 0.2 eV or, if that minimum is no hop away, by a way no higher than its lowest hop. The film wasn't annealed about it. Only whole, neutral N₂ was searched. The first starts lay within about 3.5 Å of the chosen O, and were followed wherever they relaxed to. No dispersion correction was added, which would lower a molecule's energy in the film. Its turning and rattling are treated as harmonic vibrations, which is crude in a wide void. A formation energy counts from the free molecule at rest. The edges are from a 2×2×2 mesh through Γ. Electrons that spread over more than a quarter of the atoms are the band's, and give no value. Atoms' charges and spins, lengths and harmonic wavenumbers are r²SCAN's, the last with all but the defect's own atoms held. A free energy adds the ideal gases, those atoms' modes and an O₂'s spin states, less the chosen O's three modes for each O of the film that those atoms include or replace, and no other change in the film's vibrations or edges. To see whether the glass itself had relaxed, each of r²SCAN's forms was undone and relaxed, which can miss a gain. A form one hop away wasn't, and may include one. It's the end of a hop that was recorded, and others may end lower. In, Ga and Zn count as bonded to O, F or N within 2.65, 2.35 and 2.5 Å, and to Cl within 0.35 more. Two anions are bonded within 2.1 Å, or 2.3 with Cl. A metal's count of O leaves out an added O₂. Its bond to O is broken or made if it passes that length by 0.15 Å on both sides. Coordinates are in Å from the middle of the defect's anions, or from the O that has most of a lone hole, as are a form's distances to the chosen site and to other forms. The film's change leaves out any atom that is added or taken out, with its bonds.", "film's_making": "The film is modelled by 7 cubic, periodic and stoichiometric cells of 174 atoms, with no surface and no hydrogen of their own. A learned potential cooled each from a melt, at 30 K/ps from 1,900 to 700 K, at no pressure. Most compositions were cooled more slowly, but those like this one then tend to crystallise. 1 more of this film's cells was dropped for beginning to crystallise. r²SCAN relaxed the cells to zero pressure, though a cube keeps a shear stress of about 1 GPa, and aged them: it put a vacancy (neutral, and +2) or a proton at each O, or a hydride beside each metal atom, relaxed, undid that and relaxed again, and kept any form that was over 0.04 eV lower with no O–O or metal–metal bond. A wider search can still find lower ones. A sputtered or ALD film isn't made so, and its structure may differ.", "known_errors": "At 30 sites of ten such defects in three compositions, r²SCAN's search was repeated with up to twice the starts and other random shakes. Of their 55 forms, 51 kept their energy within 0.05 eV. The other four differed by 0.3 to 0.5 eV (20 to 35% of r²SCAN's mean gap), two each way, so a search can miss a lower form. In cells four times as large, relaxed again in r²SCAN at the lower cutoff and with no new search, 55 formation energies moved by 0.13 eV, and 39 levels by 0.12 (root mean squares; both about 9% of that gap). Those of charged added O, of two holes and of two trapped electrons moved by up to 0.5. At the same structures, 16 r²SCAN levels differed in VASP by 0.04 eV, and 47 formation energies by 0.08 (root mean squares; 3 and 6% of that gap).", "lab_check": "No energy or level of this defect in an amorphous film was compared with a measurement, so those and their trends with composition are unchecked.", "cell": {"atoms": "In60 Zn12 O102", "side_Å": 13.26, "film's_density_g/cm³": 6.63}, "site": "cell 7, site 72, an O that was chosen beside its cell's widest void", "cell's_gap_eV": {"r²SCAN": 0.7, "HSE06": 1.76, "DD-PBE0": 2.39, "HISS": 2.64, "HSE06, relaxed": 1.83}, "charges": [{"charge": "0", "starting_structures": "27", "it_is": "an N₂ molecule", "bonds": ["N–N at 1.096 Å"], "its_anions": [{"atom": "N", "its_metals_(and_how_many_O_each_has)": "In at 2.63 Å (5 O)", "Bader_charge_e": -0.05}, {"atom": "N", "its_metals_(and_how_many_O_each_has)": "In at 2.62 Å (6 O)", "Bader_charge_e": -0.07}], "from_the_chosen_site_Å": 2.14, "film's_change": {"furthest_move": "O by 0.55 Å", "move_over_0.5_Å": "1 O", "bonds_broken": "1 In–O", "bonds_made": "1 In–O"}, "atoms_within_3.5_Å_xyz": "N -0.29 -0.20 -0.42; N 0.29 0.20 0.42; O -0.60 -2.34 0.49; O 2.52 0.79 -0.64; O -0.72 2.45 1.14; Zn 2.09 -0.70 -1.87; In 1.44 2.55 0.26; In -1.28 -1.42 2.26; O 0.55 -0.23 -2.92; O -2.73 -0.02 1.27; O 0.30 2.69 -1.56; O -2.68 0.50 -1.51; In -2.52 1.91 0.13; In -1.41 -0.88 -2.70; O -0.27 0.13 3.30; O 2.24 -2.34 -0.81; O 2.49 -1.41 1.98", "its_own_atoms'_wavenumbers_cm⁻¹": [2352, 284, 269, 254, 218, 137], "formation_energy_eV": {"r²SCAN": 1.48, "HSE06": 1.89, "DD-PBE0": 1.87, "HISS": 1.77, "HSE06, relaxed": 1.89}, "to_add_for_a_free_energy_eV": {"against": "1 bar of N₂", "100 °C": 0.63}}], "note_on_the_runs": "A run of rough relaxations has up to four, with the time of all and the steps of the longest.", "run_times": ["rough r²SCAN relaxations of a search, in our DFT code, 8 runs (174 to 176 atoms): 71 to 2,886 s each on 4 vCPUs (AMD EPYC, Intel Xeon).", "relaxations with a learned potential, and not DFT (176 atoms): 12 s on one shared H100.", "r²SCAN relaxation and single point, in our DFT code, 2 runs (174 to 176 atoms): 207 to 534 s each on 8 vCPUs (AMD EPYC, Intel Xeon).", "single points in HSE06, DD-PBE0, HISS, with the search for lower states, in our DFT code (176 atoms): 46 s on one H100.", "HSE06 relaxation and single point, in our DFT code (176 atoms): 24 s on one H100.", "r²SCAN force constants by finite differences, in our DFT code, 2 runs (174 to 176 atoms): 251 to 466 s each on 8 vCPUs (AMD EPYC).", "the molecule N₂ in each method, with its modes, in our DFT code (2 atoms): 167 s on 8 vCPUs (AMD EPYC).", "rough r²SCAN relaxations of a search, in our DFT code (174 atoms): 8 s on one H200.", "r²SCAN relaxation and single point, in our DFT code (174 atoms): 17 s on one H200.", "single points in HSE06, DD-PBE0, HISS, with the search for lower states, in our DFT code (174 atoms): 43 s on one H200.", "HSE06 relaxation and single point, in our DFT code (174 atoms): 25 s on one H200.", "single points in r²SCAN, HSE06, DD-PBE0, HISS, with the search for lower states, in our DFT code (174 atoms): 135 s on one H200.", "single points in HSE06, with the search for lower states, in our DFT code (174 atoms): 39 s on one H200."]}